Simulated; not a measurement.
{"material": "amorphous Sb₂₄Se₇₆", "family": "chalcogenide glasses", "design": {"Ge": 0, "As": 0, "Sb": 24, "Si": 0, "Ga": 0, "chalcogens": {"Se": 100}}, "nominal_atomic_percent": {"Sb": 24, "Se": 76.0}, "method": "One small cell of this glass. Two learned potentials were used, both NEPs fitted to r²SCAN-D3. The second is the first, fitted further with 1,739 structures of Sb with S, Se or Te. The second quenched this cell from the melt, at the density of its own larger glasses. The first's quench, which is also among the runs, only gave the glass's own record its density. r²SCAN-D3 in the DFT code relaxed the atoms without spin, with the volume held, and HSE06 was run on the result. A gap lies between a cell's highest filled and lowest empty levels at Γ. The gap without tail states leaves about four orbitals per hundred atoms out of each band. The formation energy is from the elements' crystals, with no correction. The quench is many orders of magnitude faster than any real melt's, and the glass has no hydrogen or pores, so a deposited film may be denser or lighter. This composition may crystallise or unmix when it is really melted. The potentials' structures are approximate, which can leave the gaps a little too narrow, and the second's haven't been compared with measurements. No glass with Sb and without Ge was compared with measurements.", "check_against_measurements": "None of these values has been checked against measurements.", "atoms_in_the_cell": {"Sb": 20, "Se": 63}, "shows_crystalline_order": false, "formation_energy_ev_per_atom": -0.069, "r2scan_gap_ev": null, "r2scan_gap_without_tail_states_ev": 1.584, "hse06_gap_ev": null, "hse06_gap_without_tail_states_ev": 2.082, "relaxation": {"converged": true, "largest_force_left_ev_per_angstrom": 0.052}, "structure_from_the_learned_potential": {"cubic_cell_side_angstrom": 13.73, "positions_angstrom": {"Sb": [[10.477, 9.104, 13.032], [7.365, 3.958, 8.223], [1.737, 9.033, 13.441], [1.335, 2.142, 8.592], [9.354, 1.854, 5.134], [11.708, 5.468, 11.133], [2.907, 11.547, 4.674], [13.474, 10.67, 6.296], [11.712, 4.244, 6.946], [1.331, 8.628, 9.3], [6.469, 11.914, 2.547], [0.663, 6.95, 4.577], [3.878, 4.229, 11.035], [9.856, 1.038, 8.999], [0.54, 0.263, 3.386], [2.301, 12.556, 9.46], [7.421, 7.819, 10.671], [6.1, 1.449, 0.198], [4.118, 1.802, 5.338], [2.491, 2.767, 1.304]], "Se": [[3.502, 5.628, 13.249], [3.442, 12.214, 11.824], [4.374, 6.236, 7.706], [1.378, 4.801, 0.053], [0.825, 11.413, 3.015], [10.06, 11.353, 2.065], [7.543, 1.389, 7.773], [0.412, 1.252, 0.992], [1.857, 9.168, 6.137], [8.405, 8.101, 7.262], [8.525, 5.229, 1.535], [0.06, 11.059, 13.65], [0.479, 7.72, 11.609], [7.086, 3.663, 10.876], [5.673, 11.725, 7.811], [2.548, 7.192, 2.656], [4.69, 3.889, 7.772], [9.34, 1.358, 1.454], [9.076, 11.454, 5.688], [10.158, 7.776, 10.774], [10.309, 4.414, 9.141], [8.913, 11.581, 11.103], [7.581, 6.177, 3.454], [11.215, 7.328, 2.441], [3.591, 9.869, 11.733], [1.303, 12.841, 6.384], [2.691, 3.974, 4.616], [13.105, 4.844, 3.458], [6.96, 7.887, 13.268], [11.312, 1.16, 6.78], [9.71, 12.111, 8.96], [3.624, 1.584, 12.999], [4.175, 6.731, 10.012], [12.108, 7.253, 0.237], [3.254, 0.301, 3.278], [7.1, 1.39, 11.479], [10.369, 3.958, 12.831], [9.489, 4.418, 5.617], [12.805, 8.7, 3.413], [10.957, 2.108, 2.994], [6.959, 10.412, 10.637], [4.415, 10.286, 2.053], [6.793, 5.595, 0.008], [4.307, 8.43, 3.55], [6.116, 2.776, 3.867], [13.145, 10.331, 8.858], [6.46, 12.611, 0.049], [12.189, 6.98, 6.851], [1.368, 4.028, 10.371], [3.647, 1.02, 8.958], [0.115, 6.41, 8.446], [5.497, 12.731, 5.724], [6.621, 8.687, 5.845], [5.512, 5.059, 3.693], [11.525, 2.002, 12.219], [5.086, 9.459, 7.446], [12.22, 10.759, 11.966], [10.73, 12.17, 4.194], [8.227, 9.966, 2.41], [10.592, 0.285, 13.539], [0.277, 0.334, 10.119], [0.462, 3.22, 4.777], [10.119, 9.417, 6.294]]}}, "structure_relaxed_by_dft": {"cubic_cell_side_angstrom": 13.73, "positions_angstrom": {"Sb": [[10.133, 9.35, 12.909], [7.688, 3.903, 8.476], [1.154, 9.271, 13.488], [0.804, 2.076, 8.917], [9.699, 1.344, 5.371], [12.507, 5.269, 10.759], [2.836, 11.217, 4.742], [13.319, 10.898, 6.252], [12.066, 3.942, 7.016], [1.251, 8.742, 9.217], [6.091, 11.939, 2.27], [0.888, 6.737, 4.2], [3.733, 4.287, 10.929], [10.149, 0.544, 9.264], [0.832, 0.239, 3.387], [2.031, 12.538, 9.714], [7.336, 7.769, 10.573], [6.269, 1.612, 0.112], [4.412, 1.372, 5.507], [2.659, 2.965, 1.558]], "Se": [[3.402, 6.094, 12.749], [3.0, 12.49, 12.102], [4.907, 6.026, 7.539], [1.665, 5.236, 0.445], [1.0, 11.37, 2.891], [9.722, 11.673, 1.896], [7.868, 1.35, 8.106], [0.675, 1.41, 1.032], [1.587, 9.244, 5.966], [8.166, 7.819, 6.988], [8.343, 5.508, 1.409], [13.309, 11.367, 13.701], [0.086, 8.043, 11.472], [7.022, 3.873, 11.099], [6.162, 11.879, 7.514], [2.793, 7.084, 2.315], [5.16, 3.702, 7.709], [10.002, 2.761, 2.223], [9.188, 10.779, 5.537], [9.885, 8.075, 10.644], [10.933, 3.677, 9.404], [8.435, 11.567, 11.027], [7.541, 5.898, 3.638], [11.084, 7.426, 2.354], [3.172, 10.152, 11.986], [1.344, 12.857, 6.455], [2.679, 3.744, 5.489], [13.613, 4.675, 2.867], [6.575, 8.109, 13.027], [11.551, 0.552, 7.049], [9.633, 11.728, 8.974], [3.798, 2.128, 13.074], [3.849, 6.61, 9.614], [11.868, 7.575, 0.106], [3.464, 0.402, 3.254], [6.957, 1.51, 11.331], [11.534, 4.478, 13.037], [9.851, 4.001, 5.71], [12.821, 8.538, 3.436], [11.54, 1.42, 3.47], [6.554, 10.327, 10.475], [4.393, 10.142, 1.426], [6.384, 5.945, 0.204], [4.106, 8.912, 3.456], [6.403, 2.436, 4.177], [12.83, 10.065, 8.655], [6.288, 12.771, 13.555], [12.435, 6.55, 6.979], [0.901, 3.588, 11.1], [3.186, 1.106, 9.196], [0.789, 6.322, 8.153], [6.284, 12.917, 5.426], [6.296, 8.534, 5.627], [5.593, 4.671, 3.759], [11.564, 2.106, 12.726], [5.01, 9.857, 7.093], [11.8, 11.141, 11.945], [10.553, 11.999, 4.233], [8.026, 10.172, 2.199], [9.645, 1.593, 0.246], [13.475, 0.053, 10.124], [0.6, 3.156, 4.602], [9.929, 8.442, 5.601]]}}, "notes_on_the_results": {"why_null": "Values of r2scan_gap_ev and hse06_gap_ev that aren't known to be sound are left out."}, "run_times": ["the first learned potential's quench at 0.5 K/ps in LAMMPS, 4 melts to a run, 4 runs (400 atoms): 6,013 to 6,071 s each on 4 vCPUs (AMD EPYC).", "the second learned potential's quench at 0.5 K/ps in LAMMPS, 16 melts to a run: 6,467 s on 16 vCPUs (AMD EPYC).", "the second learned potential's quench of small cells in LAMMPS, 6 cells to a run: 151 s on 8 vCPUs (AMD EPYC).", "r²SCAN-D3 relaxation of the atoms in the DFT code, 6 cells to a run: 323 s on 16 vCPUs (AMD EPYC).", "HSE06 single point, 6 cells to a run: 505 s on 16 vCPUs (Intel Xeon).", "r²SCAN-D3 single point, 6 cells to a run: 72 s on 16 vCPUs (AMD EPYC)."]}